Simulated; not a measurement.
{"material": "Pbam Ti₉Se₂(010) on Fm-3m MgO(100)", "family": "metals on semiconductors and insulators", "design": {"substrate": "MgO", "film": "Ti9Se2", "fit": 1}, "method": "One abrupt interface between two stoichiometric slabs in vacuum, at 0 K, with the film strained to the substrate. Indices are on the axes of each space group's standard setting. Each crystal was relaxed beforehand in r²SCAN+rVV10 in VASP. The learned potential PET-MAD ranked its faces and endings, and with D3 chose the arrangement, and but for magnetic metals and some other magnets set the film's thinning and inner displacements and each slab's far face, which DFT holds as they are. r²SCAN+rVV10 in our DFT code (PAW, 480 eV, dipole correction) relaxed up to 6 Å on each side of the interface, and the same atoms of each slab alone, for up to three pairs of endings. The values are those of the pair with the highest work of separation less the cost of its two cuts, which is the potential's less what the bare slabs gain in DFT. Band edges are those of the unstrained bulk crystals in HSE06, plus any spin–orbit shift from r²SCAN in VASP, lined up by the atoms' potentials in each slab's middle, and followed to the interface along any field there.", "check_against_measurements": {"summary": "The barriers were compared with published measurements on 249 pairs, whatever face was measured and with a pair's two barriers related by its measured gap, and were 0.45 eV off for electrons and 0.53 for holes (root mean square), with the largest misses on wide gaps. Their differences between two substrates under one metal beat predicting none, though for electrons only narrowly without the gaps of over 5 eV, but those between two metals on one substrate didn't: they were 0.44 eV off against 0.38, though 70% of those measured at 0.2 eV or more had the right sign. The works were compared with those of 62 pairs, mostly from liquid drops on ceramics or glass and then raised by 28% (the median by which the solid metals' calculated surface energies exceed their liquids' measured surface tensions), and were 0.76 J/m² too high on average, most of all on nitrides, SiC and diamond, and their differences were worse than predicting none (1.04 against 0.54 J/m²). The dipole is unchecked. Where two metals' barriers were calculated to differ by 0.65 eV or more, the measured difference was typically a third of that, so a ranking of metals is the calculation's, and may not hold in real contacts. The 25 electron barriers that were calculated at 0.6 eV or less, with 1.5 eV or more for holes, were 0.5 eV too low on average. About a fifth of the library was added after this comparison: most of its magnets, ordered alloys and semimetals, every crystal of over 24 atoms, and those with Pr, Nd or a noble gas. Eleven electron barriers with those metals, seven of them Cr's, were then 0.77 eV off, or 0.43 without Cr on BN, which was 2.2 eV too low. Three more were stopped unfinished.", "properties": {"electron barrier": {"bar": "missed, with an error in a change of substrate of 0.63 eV, against a bar of 0.40 and 1.31 for predicting no change", "least_change_taken_as_resolved": "0.65 eV"}, "hole barrier": {"bar": "missed, with an error in a change of substrate of 0.80 eV, against a bar of 0.40 and 1.71 for predicting no change", "least_change_taken_as_resolved": "0.8 eV"}}, "failed": {"a barrier's change between two metals on one substrate": "an error of 0.44 eV, against a bar of 0.40 and 0.38 for predicting no change", "work of separation": "an error in a change of 1.04 J/m², against a bar of 0.45 and 0.54 for predicting no change"}}, "known_limit": "Against measurements of liquid metals on crystals with a gap, this method's works of separation did worse than predicting no change. They are those of ideal, clean faces, and can be many times the measured ones, above all on diamond, SiC and nitrides. Our DFT code often warns that a k-mesh, which is shifted off Γ, lacks the crystal's symmetry. For 107 bulk crystals with that warning, the HSE06 gaps were within 0.1 eV of VASP's. Its effect on the slabs is untested.", "warnings": ["Nothing tests how far the two crystals would react in time, or whether this interface could be grown. Other faces, endings or oxygen contents can give very different values."], "substrate": {"formula": "MgO", "space_group": "Fm-3m", "lattice_lengths_A": [4.185, 4.185, 4.185], "face": "(100)", "cells_in_the_ending": 1, "outer_planes_before_relaxing": "MgO, MgO at 2.1 Å", "on_the_relaxed_bare_face": "each element's outermost atom lies at a depth of 0.0 Å for O and 0.0 Å for Mg", "hse06_gap_eV": 6.69, "r2scan_rvv10_gap_without_spin_orbit_coupling_eV": 5.78, "spin_orbit_coupling_included": false, "bare_ionisation_energy_eV": 6.3, "bare_electron_affinity_eV": -0.39}, "film": {"formula": "Ti9Se2", "space_group": "Pbam", "lattice_lengths_A": [6.796, 15.381, 3.469], "face": "(010)", "cells_in_the_ending": 1, "outer_planes_before_relaxing": "TiSe, Ti at 1.1 Å, Ti at 2.0 Å, Ti at 2.4 Å", "on_the_relaxed_bare_face": "each element's outermost atom lies at a depth of 0.0 Å for Se and 0.1 Å for Ti", "note": "The lattice lengths are the unstrained crystal's, and the bare levels the strained film's.", "bare_work_function_eV": 3.98}, "fit": "2 cells of Ti₉Se₂(010) on 5 of MgO(100), with [001] along [01-3], in 43.8 Å² and 134 atoms; the film is strained by −2.6% and −4.6% in the plane and +3.6% along its normal", "values": {"electron_barrier_eV": 2.6, "hole_barrier_eV": 4.09, "work_of_separation_J_per_m2": 0.96, "shortest_distance_across_A": 1.99, "interface_dipole_eV": 1.78}, "standard_errors": {}, "definitions": {"electron_barrier_eV": "The substrate's conduction edge less the Fermi level.", "hole_barrier_eV": "The Fermi level less the substrate's valence edge.", "work_of_separation_J_per_m2": "The energy to part the interface into two relaxed slabs, with the film still strained.", "shortest_distance_across_A": "The shortest distance between an atom of the substrate and one of the film.", "interface_dipole_eV": "How far joining raises the film's levels against the substrate's, from where a common vacuum level puts them."}, "search": ["the learned potential PET-MAD, with D3's dispersion, relaxed 32 placings, and has a work of separation of 1.08 J/m² for this one", "MgO ends, before relaxing and in one cell of its face, in MgO, MgO at 2.1 Å", "Ti₉Se₂ ends, before relaxing and in one cell of its face, in TiSe, Ti at 1.1 Å, Ti at 2.0 Å, Ti at 2.4 Å"], "other_endings": [], "bonding": "shortest distance across 1.99 Å (Ti–O, the film's atom first); contacts within 1.17 times their covalent radii and 0.7 Å of both atoms' shortest: Ti–O 2.3 per nm² at 1.99 Å, Se–Mg 2.3 per nm² at 2.90 Å, Ti–Mg 4.6 per nm² at 3.12–3.36 Å", "structure": {"cell_A": [[2.959, 5.918, 0.0], [-5.918, 2.959, 0.0], [0.0, 0.0, 48.0]], "symbols": "Mg O Mg O Mg O Mg O Mg O Mg O Mg O Mg O Mg O Mg O Mg O Mg O Mg O Mg O Mg O Mg O Mg O Mg O Mg O Mg O Mg O Mg O Mg O Mg O Mg O Mg O Mg O Mg O Mg O Mg O Mg O Mg O Mg O Mg O Mg O Mg O Mg O Mg O Mg O Mg O Mg O Mg O Mg O Mg O Mg O Ti Se Ti Ti Ti Ti Ti Ti Ti Se Ti Ti Se Ti Ti Ti Ti Ti Ti Ti Se Ti Ti Se Ti Ti Ti Ti Ti Ti Ti Se Ti Ti Se Ti Ti Ti Ti Ti Ti Ti Se Ti", "substrate_atoms": 90, "positions_from_the_learned_potential_A": [[-2.96, 2.96, 7.23], [-1.48, 4.44, 7.21], [-1.48, 4.44, 9.32], [-2.96, 2.96, 9.33], [-0.0, 5.92, 11.41], [-1.48, 4.44, 11.43], [-1.48, 4.44, 13.51], [-2.96, 5.92, 13.51], [-2.96, 2.96, 15.6], [-1.48, 4.44, 15.6], [-1.48, 4.44, 17.7], [-0.0, 2.96, 17.7], [-2.96, 2.96, 19.79], [-1.47, 4.44, 19.78], [-1.47, 4.44, 21.89], [-2.93, 2.95, 21.88], [-3.0, 3.01, 23.97], [-1.45, 4.44, 23.94], [-2.96, 5.92, 7.23], [-1.48, 7.4, 7.21], [-1.48, 7.4, 9.32], [-2.96, 5.92, 9.33], [-2.96, 2.96, 11.41], [-1.48, 7.4, 11.43], [-1.48, 7.4, 13.51], [-2.96, 8.88, 13.51], [-2.96, 5.92, 15.6], [-1.48, 7.4, 15.6], [-1.48, 7.4, 17.7], [-0.0, 5.92, 17.7], [-2.96, 5.92, 19.8], [-1.48, 7.4, 19.78], [-1.5, 7.41, 21.87], [-2.96, 5.91, 21.86], [-2.95, 5.93, 24.01], [-1.48, 7.41, 23.87], [2.96, 5.92, 7.23], [-4.44, 4.44, 7.21], [-4.44, 4.44, 9.32], [2.96, 5.92, 9.33], [-2.96, 5.92, 11.41], [-4.44, 4.44, 11.43], [-4.44, 4.44, 13.51], [0.0, 2.96, 13.51], [0.0, 0.0, 15.6], [-4.44, 4.44, 15.6], [-4.44, 4.44, 17.7], [-2.96, 2.96, 17.7], [2.96, 5.92, 19.79], [-4.44, 4.43, 19.78], [-4.45, 4.44, 21.89], [-0.02, 0.02, 21.88], [-2.91, 8.84, 24.16], [-4.42, 4.44, 23.92], [-0.0, 2.96, 7.23], [1.48, 4.44, 7.21], [1.48, 4.44, 9.32], [-0.0, 2.96, 9.33], [2.96, 5.92, 11.41], [1.48, 4.44, 11.43], [1.48, 4.44, 13.51], [0.0, 5.92, 13.51], [0.0, 2.96, 15.6], [1.48, 4.44, 15.6], [1.48, 4.44, 17.7], [-2.96, 5.92, 17.7], [0.0, 2.96, 19.79], [1.48, 4.44, 19.78], [1.49, 4.44, 21.9], [-0.01, 2.94, 21.89], [0.06, 2.93, 24.06], [1.48, 4.44, 23.98], [-0.0, 5.92, 7.23], [-1.48, 1.48, 7.21], [-1.48, 1.48, 9.32], [-0.0, 5.92, 9.33], [-0.0, 2.96, 11.41], [-1.48, 1.48, 11.43], [-1.48, 1.48, 13.51], [-2.96, 2.96, 13.51], [0.0, 5.92, 15.6], [-1.48, 1.48, 15.6], [-1.48, 1.48, 17.7], [2.96, 5.92, 17.7], [0.0, 5.92, 19.79], [-1.48, 1.48, 19.77], [-1.47, 1.47, 21.85], [0.02, 5.93, 21.87], [-0.04, 5.91, 23.95], [-1.54, 1.45, 24.24], [-3.07, 5.78, 40.74], [0.34, 2.23, 40.79], [-1.91, 3.36, 39.9], [0.63, 3.94, 38.85], [-4.09, 4.45, 38.62], [-1.66, 5.08, 37.7], [-0.7, 2.75, 36.69], [-3.93, 6.22, 36.42], [-2.87, 3.85, 35.41], [0.77, 2.02, 34.55], [-0.26, 4.37, 34.31], [-3.22, 5.85, 33.08], [-2.19, 3.5, 32.84], [0.09, 2.36, 31.98], [-0.95, 4.73, 30.96], [-3.63, 4.29, 30.72], [1.28, 3.59, 29.52], [-1.18, 2.9, 28.79], [-2.35, 5.41, 28.55], [-5.0, 4.72, 27.32], [-2.66, 3.71, 26.7], [-0.09, 4.29, 26.72], [-4.55, 2.82, 40.74], [1.82, 5.19, 40.79], [-0.43, 6.31, 39.9], [-0.85, 0.98, 38.85], [-2.61, 7.41, 38.62], [-3.14, 2.12, 37.7], [0.78, 5.7, 36.69], [-5.41, 3.26, 36.42], [-1.39, 6.81, 35.41], [2.24, 4.98, 34.55], [-1.74, 1.41, 34.31], [-4.7, 2.89, 33.08], [-0.71, 6.46, 32.84], [1.57, 5.32, 31.98], [-2.46, 1.78, 30.97], [-2.22, 7.12, 30.71], [-0.12, 0.62, 29.79], [0.39, 5.99, 28.78], [-3.83, 2.46, 28.59], [-3.35, 7.95, 27.42], [-1.13, 6.66, 26.69], [-1.6, 1.43, 26.31]], "relaxed_positions_A": [[-2.96, 2.96, 7.23], [-1.48, 4.44, 7.21], [-1.48, 4.44, 9.32], [-2.96, 2.96, 9.33], [-0.0, 5.92, 11.41], [-1.48, 4.44, 11.43], [-1.48, 4.44, 13.51], [-2.96, 5.92, 13.51], [-2.96, 2.96, 15.6], [-1.48, 4.44, 15.6], [-1.48, 4.44, 17.7], [0.0, 2.96, 17.7], [-2.96, 2.96, 19.79], [-1.48, 4.44, 19.8], [-1.48, 4.43, 21.9], [-2.94, 2.94, 21.9], [-3.01, 3.01, 24.01], [-1.47, 4.43, 23.97], [-2.96, 5.92, 7.23], [-1.48, 7.4, 7.21], [-1.48, 7.4, 9.32], [-2.96, 5.92, 9.33], [-2.96, 2.96, 11.41], [-1.48, 7.4, 11.43], [-1.48, 7.4, 13.51], [-2.96, 8.88, 13.51], [-2.96, 5.92, 15.6], [-1.48, 7.4, 15.6], [-1.48, 7.4, 17.7], [0.0, 5.92, 17.7], [-2.96, 5.92, 19.8], [-1.48, 7.4, 19.8], [-1.5, 7.41, 21.89], [-2.97, 5.92, 21.88], [-2.96, 5.92, 24.01], [-1.48, 7.4, 23.91], [2.96, 5.92, 7.23], [-4.44, 4.44, 7.21], [-4.44, 4.44, 9.32], [2.96, 5.92, 9.33], [-2.96, 5.92, 11.41], [-4.44, 4.44, 11.43], [-4.44, 4.44, 13.51], [0.0, 2.96, 13.51], [0.0, 0.0, 15.6], [-4.44, 4.44, 15.6], [-4.44, 4.44, 17.7], [-2.96, 2.96, 17.7], [2.95, 5.92, 19.79], [-4.44, 4.43, 19.8], [-4.45, 4.44, 21.9], [-0.03, 0.02, 21.91], [-2.92, 8.83, 24.09], [-4.44, 4.44, 23.96], [-0.0, 2.96, 7.23], [1.48, 4.44, 7.21], [1.48, 4.44, 9.32], [-0.0, 2.96, 9.33], [2.96, 5.92, 11.41], [1.48, 4.44, 11.43], [1.48, 4.44, 13.51], [0.0, 5.92, 13.51], [0.0, 2.96, 15.6], [1.48, 4.44, 15.6], [1.48, 4.44, 17.7], [-2.96, 5.92, 17.7], [0.0, 2.96, 19.79], [1.47, 4.44, 19.8], [1.48, 4.44, 21.91], [-0.02, 2.94, 21.92], [0.05, 2.96, 24.05], [1.46, 4.45, 24.01], [-0.0, 5.92, 7.23], [-1.48, 1.48, 7.21], [-1.48, 1.48, 9.32], [-0.0, 5.92, 9.33], [-0.0, 2.96, 11.41], [-1.48, 1.48, 11.43], [-1.48, 1.48, 13.51], [-2.96, 2.96, 13.51], [0.0, 5.92, 15.6], [-1.48, 1.48, 15.6], [-1.48, 1.48, 17.7], [2.96, 5.92, 17.7], [-0.0, 5.92, 19.79], [-1.48, 1.48, 19.78], [-1.48, 1.48, 21.84], [0.02, 5.93, 21.9], [-0.07, 5.9, 23.96], [-1.53, 1.46, 24.33], [-3.01, 5.79, 40.94], [0.39, 2.24, 40.99], [-1.86, 3.37, 40.11], [0.68, 3.95, 39.05], [-4.04, 4.46, 38.83], [-1.6, 5.09, 37.9], [-0.65, 2.76, 36.9], [-3.88, 6.23, 36.63], [-2.82, 3.86, 35.62], [0.82, 2.03, 34.76], [-0.21, 4.38, 34.52], [-3.17, 5.86, 33.28], [-2.14, 3.51, 33.04], [0.14, 2.38, 32.18], [-0.85, 4.72, 31.15], [-3.53, 4.31, 30.87], [1.35, 3.58, 29.62], [-1.13, 2.85, 28.94], [-2.29, 5.42, 28.65], [-4.98, 4.68, 27.44], [-2.59, 3.71, 26.79], [0.03, 4.26, 26.89], [-4.49, 2.83, 40.94], [1.87, 5.2, 40.99], [-0.38, 6.33, 40.11], [-0.8, 0.99, 39.05], [-2.56, 7.42, 38.83], [-3.08, 2.13, 37.9], [0.83, 5.72, 36.9], [-5.36, 3.27, 36.63], [-1.34, 6.82, 35.62], [2.3, 4.99, 34.76], [-1.69, 1.42, 34.52], [-4.65, 2.9, 33.28], [-0.66, 6.47, 33.04], [1.62, 5.33, 32.18], [-2.39, 1.78, 31.16], [-2.17, 7.1, 30.86], [-0.06, 0.64, 30.06], [0.48, 6.03, 28.92], [-3.81, 2.48, 28.7], [-3.28, 8.03, 27.56], [-1.07, 6.66, 26.77], [-1.56, 1.42, 26.33]], "largest_force_eV_per_A": 0.072}, "run_times": ["structure search with the learned potential PET-MAD and D3 (134 atoms): 200 s on 16 vCPUs (AMD EPYC).", "r²SCAN+rVV10 potentials and edges of a bulk crystal in our DFT code (2 atoms): 6 s on 16 vCPUs (Intel Xeon).", "HSE06 band edges of a bulk crystal in our DFT code (2 atoms): 4 s on 16 vCPUs (AMD EPYC).", "r²SCAN+rVV10 relaxation of a slab in our DFT code, 3 runs (44 to 134 atoms): 268 to 1,460 s each on 16 vCPUs (Intel Xeon).", "r²SCAN+rVV10 single point of a slab in our DFT code, 3 runs (44 to 134 atoms): 82 to 680 s each on 16 vCPUs (Intel Xeon)."]}